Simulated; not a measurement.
{"formula": "Fr2Ag2ZrSe4", "space_group": "C222", "property": "effective masses", "method": {"name": "r²SCAN+rVV10 without spin–orbit coupling or phonons, as the bare bands' conductivity masses, averaged over each edge's carriers at 300 K", "program": "The DFT code and BoltzTraP2 26.3.1", "known_error": "In our tests against HSE06 with spin–orbit coupling, r²SCAN's mean masses were 8% off for the electrons of 12 semiconductors and 13% off for the holes of nine, which were mostly too light."}, "notes": ["A carrier's mass is the harmonic mean over directions.", "The distance to the next band is the least at one k-point, among the states within 0.1 eV of the edge.", "Spin–orbit coupling on its heavy atoms can change the masses markedly.", "Coordinates of k are in the reciprocal axes of the conventional cell.", "The remaining notes are on the crystal's structure and ground state.", "Nearly all the compounds of Fr from which the hull is built are copies of like elements' compounds, so a missing competing phase is likelier than usual.", "r²SCAN+rVV10 puts Cu's and Ag's filled d levels too high, so such a compound's gap is typically 0.6 to 1.1 eV too narrow, and can close."], "structure": {"cell": {"a": 6.303, "b": 14.521, "c": 6.296}, "sites": [["Fr", "4k", 0.25, 0.25, 0.2694], ["Ag", "2a", 0, 0, 0], ["Ag", "2c", 0.5, 0, 0.5], ["Zr", "2b", 0, 0.5, 0], ["Se", "8l", 0.2335, 0.3976, 0.7683]], "relaxed_in": "r²SCAN+rVV10", "starting_structure": "a guess, made by putting other elements into another crystal's structure, with its cell estimated from like compounds, by learned potentials and a fit to DFT's volumes"}, "values": {"electron_mass_mₑ": 0.35, "electron_masses_by_direction_mₑ": {"along b": 0.3, "along a": 0.34, "along c": 0.45}, "electron_density_of_states_mass_mₑ": 0.34, "effective_density_of_conduction_states_at_300_K_per_cm3": 5.1e+18, "conduction_bottom_at": "Γ", "distance_to_the_next_conduction_band_eV": 0.49, "hole_mass_mₑ": 0.97, "hole_masses_by_direction_mₑ": {"along a": 0.63, "along c": 0.7, "along b": 12}, "hole_density_of_states_mass_mₑ": 2.4, "effective_density_of_valence_states_at_300_K_per_cm3": 9.5e+19, "valence_top_at": "zone-boundary point k = (0.5, 0.5, 0.5)", "distance_to_the_next_valence_band_eV": 0.09}, "ground_state": {"method": "r²SCAN+rVV10", "program": "dft", "energy_above_hull_meV_per_atom": 0, "magnetic_order": "none"}, "run_times": {"this_property": ["r²SCAN+rVV10 single point with band energies, 2 runs (9 atoms, 36 k-points): 55 s (bands at 1 k-point) and 57 s (bands at 42 k-points) on 4 vCPUs.", "r²SCAN+rVV10 single point with band energies, 5 runs (9 atoms, 36 k-points): from 25 s (bands at 61 k-points) to 2.7 min (bands at 320 k-points) on 16 vCPUs (Intel Xeon), summing to 7.3 min.", "BoltzTraP2, band interpolation and Boltzmann transport (9 atoms, 4 bands, 522 irreducible k-points): 13 s on 4 vCPUs (AMD EPYC).", "Together these used 2.1 vCPU-hours."]}}